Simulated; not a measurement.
{"formula": "Cs2Sn(PO4)2", "space_group": "P-3", "property": "band gap", "method": {"name": "HSE06, without phonons or spin–orbit coupling, but for the values that name the coupling", "program": "dft", "known_error": "In our tests on crystals other than halides to which it gave 4 to 6 eV, HSE06 missed 14 measured band gaps by 0.4 eV on average, nearly always too narrow, and 28 edges of absorption by as much, either way."}, "notes": ["The change that spin–orbit coupling makes to the gap is from HSE06 made self-consistent with it."], "values": {"band_gap_eV": 5.75, "gap_type": "direct", "valence_top_at": "Γ", "conduction_bottom_at": "Γ", "least_direct_gap_eV": 5.75, "band_gap_with_spin_orbit_eV": 5.73, "least_direct_gap_with_spin_orbit_eV": 5.73}, "structure": {"cell": {"a": 5.146, "c": 9.907}, "sites": [["Cs", "2d", "1/3", "2/3", 0.3585], ["Sn", "1a", 0, 0, 0], ["P", "2d", "1/3", "2/3", 0.8302], ["O", "2d", "1/3", "2/3", 0.6768], ["O", "6g", 0.0825, 0.3569, 0.8803]], "relaxed_in": "r²SCAN", "starting_structure": "a guess, made by putting other elements into another crystal's structure, and relaxing or resizing it with learned potentials"}, "ground_state": {"method": "r²SCAN", "program": "dft", "energy_above_hull_meV_per_atom": 0, "band_gap_eV": 4.65, "band_gap_with_spin_orbit_eV": 4.64, "magnetic_order": "none"}, "run_times": {"this_property": ["HSE06 single point (13 atoms, 32 k-points): 10 s on 16 vCPUs (AMD EPYC).", "HSE06+SOC single point (13 atoms, 32 k-points): 48 s on 16 vCPUs (AMD EPYC).", "Together these used 15 vCPU-minutes."]}}